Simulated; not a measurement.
{"formula": "Mg4As2O", "space_group": "I4/mmm", "property": "dielectric response", "method": {"name": "r²SCAN perturbation theory, at 0 K", "program": "dft", "known_error": "In our tests against measurements, in r²SCAN, electronic permittivities of main-group and closed-shell compounds were typically 4% too high (65 crystals), and static ones from 20 to 40 were 16% off (20, mostly measured at room temperature)."}, "notes": ["The indices and the reflectance, at normal incidence, hold well below the gap and above the vibrations, and the polarisability is by Clausius and Mossotti's relation. A single permittivity is a mean over directions, and the single index and the reflectance follow from the mean electronic permittivity. The principal indices are listed lowest first, and the birefringence is their spread.", "Tensors have x along a and y in the plane of a and b, and a Born tensor is that of the atom at its site's listed position, with a row for each direction of the field. An element's sites are numbered in the structure's order.", "The listed frequencies are harmonic, at Γ and transverse, with each degenerate set given once. Stability away from Γ wasn't calculated.", "The remaining notes are on the crystal's structure and ground state.", "The gap in r²SCAN is typically 20 to 30% too narrow, by our tests."], "caution": "Some of these results are doubtful; see the notes after them.", "values": {"static_permittivity": 27.5, "electronic_permittivity": 7.84, "ionic_permittivity": 19.7, "refractive_index": 2.8, "principal_refractive_indices": [2.797, 2.797, 2.808], "birefringence": 0.011, "reflectance_below_the_gap": 0.224, "electronic_polarisability_Å3_per_formula_unit": 19.1, "static_permittivity_tensor": [[29.7, 0, 0], [0, 29.7, 0], [0, 0, 23.1]], "electronic_permittivity_tensor": [[7.82, 0, 0], [0, 7.82, 0], [0, 0, 7.88]], "born_charges_e": [{"site": "Mg1", "mean": 2.26, "tensor": [[2.74, 0, 0], [0, 1.4, 0], [0, 0, 2.64]]}, {"site": "Mg2", "mean": 2.39, "tensor": [[2.59, 0, 0], [0, 2.59, 0], [0, 0, 2.0]]}, {"site": "As", "mean": -3.0, "tensor": [[-2.99, 0, 0], [0, -2.99, 0], [0, 0, -3.01]]}, {"site": "O", "mean": -3.31, "tensor": [[-3.34, 0, 0], [0, -3.34, 0], [0, 0, -3.25]]}], "infrared_active_frequencies_cm-1": [130, 188, 195, 225, 331, 397, 517], "permittivity_that_each_adds": [11.5, 2.67, 1.49, 2.0, 1.0, 0.39, 0.65], "other_optical_frequencies_cm-1": [125, 149, 193, 197, 270], "highest_polar_longitudinal_frequency_cm-1": 560}, "structure": {"cell": {"a": 4.089, "c": 13.769}, "sites": [["Mg", "4c", 0, 0.5, 0], ["Mg", "4e", 0, 0, 0.168], ["As", "4e", 0, 0, 0.3602], ["O", "2a", 0, 0, 0]], "relaxed_in": "r²SCAN", "starting_structure": "a guess, made by putting other elements into another crystal's structure, and relaxing or resizing it with learned potentials"}, "ground_state": {"method": "r²SCAN", "program": "dft", "energy_above_hull_meV_per_atom": 88, "magnetic_order": "none"}, "notes_on_the_results": {"notes": ["The k-mesh may be coarse for the vibrations. It wasn't refined further, since a small error in their forces would change the static permittivity by under 4%.", "Of the 19.7 that the ions add to the mean permittivity, 11.5 comes from the vibration at 130 cm⁻¹ (kinetic energy 80% Mg and 20% As), 2.67 from that at 188 cm⁻¹ (54% O and 46% Mg) and 2.00 from that at 225 cm⁻¹ (54% Mg and 42% As). The polar vibrations' mean frequency, weighted by what each adds and taken over inverse squares, is 153 cm⁻¹.", "The lowest optical vibration's kinetic energy is 75% As and 25% Mg, and the highest one's 66% O and 34% Mg.", "The structure's symmetry forbids piezoelectricity."]}, "run_times": {"this_property": ["r²SCAN DFPT Γ-point phonons, permittivity and Born charges with their ground state (7 atoms, 147 k-points, 588-point k-mesh for the density and further k-points of its own for the field's response): 41 s on 16 vCPUs (Intel Xeon)."]}}